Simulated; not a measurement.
{"material": "P4/n SrBr₂(110) on R-3m CdCN₂(01-12)", "family": "junctions of semiconductors and insulators", "design": {"substrate": "CdCN2", "film": "SrBr2", "fit": 1}, "method": "One abrupt interface between two stoichiometric slabs in vacuum, at 0 K, with the film strained to the substrate. Indices are on the axes of each space group's standard setting. Each crystal was relaxed beforehand in r²SCAN+rVV10 in VASP. The learned potential PET-MAD ranked its faces and endings, and with D3 chose the arrangement, and but for magnetic metals and some other magnets set the film's thinning and inner displacements and each slab's far face, which DFT holds as they are. r²SCAN+rVV10 in our DFT code (PAW, 480 eV, dipole correction) relaxed up to 6 Å on each side of the interface, and the same atoms of each slab alone, for up to three pairs of endings. The values are those of the pair with the highest work of separation less the cost of its two cuts, which is the potential's less what the bare slabs gain in DFT. Band edges are those of the unstrained bulk crystals in HSE06, plus any spin–orbit shift from r²SCAN in VASP, lined up by the atoms' potentials in each slab's middle, and followed to the interface along any field there.", "check_against_measurements": {"summary": "The valence offsets were compared with published measurements on 103 pairs, whatever face was measured, and the conduction offsets on 40, many of them derived from measured gaps. They were 0.91 and 0.93 eV off (root mean square). Half of the valence offsets were within 0.38 eV, but 19 missed by over 1 eV, and the worst by 3.9 eV. Sorted afterwards, those with a face that is said to be made neutral by a partly filled plane, or with a warning of a field, did no better than predicting no change, and those with a gap of over 6 eV were about 1.2 eV off. The work and the dipole are unchecked. About a fifth of the library was added after this comparison: most of its magnets, ordered alloys and semimetals, every crystal of over 24 atoms, and those with Pr, Nd or a noble gas.", "properties": {"valence offset": {"bar": "missed, with a mean error in a change of 0.92 eV, against a bar of 0.35 and 1.76 for predicting no change", "least_change_taken_as_resolved": "0.95 eV"}, "conduction offset": {"bar": "missed, with a mean error in a change of 0.70 eV, against a bar of 0.35 and 1.42 for predicting no change", "least_change_taken_as_resolved": "0.95 eV"}}}, "known_limit": "Our DFT code often warns that a k-mesh, which is shifted off Γ, lacks the crystal's symmetry. For 107 bulk crystals with that warning, the HSE06 gaps were within 0.1 eV of VASP's. Its effect on the slabs is untested.", "warnings": ["Only those faces of SrBr₂ that have small cells were tried, so it may have one of lower energy.", "Nothing tests how far the two crystals would react in time, or whether this interface could be grown. Other faces, endings or oxygen contents can give very different values."], "caution": "Some of these results are doubtful; see the notes after them.", "substrate": {"formula": "CdCN2", "space_group": "R-3m", "lattice_lengths_A": [3.533, 3.533, 14.586], "face": "(01-12)", "cells_in_the_ending": 1, "outer_planes_before_relaxing": "N, CdC at 0.5 Å, N at 1.0 Å, N at 2.8 Å", "on_the_relaxed_bare_face": "each element's outermost atom lies at a depth of 0.0 Å for N, 0.3 Å for C and 0.4 Å for Cd", "hse06_gap_eV": 3.6, "r2scan_rvv10_gap_without_spin_orbit_coupling_eV": 2.73, "spin_orbit_coupling_included": true, "bare_ionisation_energy_eV": 5.71, "bare_electron_affinity_eV": 2.11}, "film": {"formula": "SrBr2", "space_group": "P4/n", "lattice_lengths_A": [11.598, 11.598, 7.085], "face": "(110)", "cells_in_the_ending": 1, "outer_planes_before_relaxing": "Sr₂Br₂, Br₄ at 1.7 Å, Sr₂ at 2.7 Å (the cut goes through a plane of Sr₄Br₄, and leaves it partly filled, with Sr₂Br₂)", "on_the_relaxed_bare_face": "each element's outermost atom lies at a depth of 0.0 Å for Br and 0.7 Å for Sr", "note": "The lattice lengths are the unstrained crystal's, and the bare levels the strained film's.", "hse06_gap_eV": 5.51, "r2scan_rvv10_gap_without_spin_orbit_coupling_eV": 5.03, "spin_orbit_coupling_included": true, "bare_ionisation_energy_eV": 6.47, "bare_electron_affinity_eV": 0.96}, "fit": "1 cell of SrBr₂(110) on 6 of CdCN₂(01-12), with [001] along [2-1-10], in 111.8 Å² and 258 atoms; the film is strained by −0.3% and −3.6% in the plane and +1.9% along its normal", "values": {"valence_offset_eV": -1.4, "conduction_offset_eV": 0.51, "work_of_separation_J_per_m2": 0.47, "shortest_distance_across_A": 2.55, "interface_dipole_eV": -0.64, "alignment": "straddling (type I), with the lower conduction edge in CdCN₂ and the higher valence edge in CdCN₂"}, "standard_errors": {}, "definitions": {"valence_offset_eV": "The film's valence edge less the substrate's.", "conduction_offset_eV": "The film's conduction edge less the substrate's.", "work_of_separation_J_per_m2": "The energy to part the interface into two relaxed slabs, with the film still strained.", "shortest_distance_across_A": "The shortest distance between an atom of the substrate and one of the film.", "interface_dipole_eV": "How far joining raises the film's levels against the substrate's, from where a common vacuum level puts them."}, "search": ["the learned potential PET-MAD, with D3's dispersion, relaxed 48 placings of 3 pairs of endings, and has a work of separation of 0.45 J/m² for this one", "CdCN₂ ends, before relaxing and in one cell of its face, in N, CdC at 0.5 Å, N at 1.0 Å, N at 2.8 Å", "SrBr₂ ends, before relaxing and in one cell of its face, in Sr₂Br₂, Br₄ at 1.7 Å, Sr₂ at 2.7 Å (the cut goes through a plane of Sr₄Br₄, and leaves it partly filled, with Sr₂Br₂)"], "other_endings": ["in the same DFT with SrBr₂ ending in Br₂, Sr₂ at 0.9 Å, Br₄ at 1.5 Å, Sr₂ at 2.4 Å (the cut goes through a plane of Br₄, and leaves it partly filled, with Br₂), which ranks 0.10 J/m² behind: valence offset −1.62 eV, conduction offset +0.29 eV, dipole +0.08 eV and work of separation 0.37 J/m², with a bare ionisation energy of 7.41 eV for SrBr₂ and Sr–N nearest across (its joined cell's furthest atom, of Br, moved 1.11 Å)", "in the same DFT with SrBr₂ ending in Br₂, Sr₄Br₄ at 1.6 Å (the cut goes through a plane of Br₄, and leaves it partly filled, with Br₂), which ranks 0.16 J/m² behind: valence offset −2.12 eV, conduction offset −0.21 eV, dipole +0.06 eV and work of separation 0.31 J/m², with a bare ionisation energy of 7.89 eV for SrBr₂ and Sr–N nearest across (its joined cell's furthest atom, of Br, moved 1.37 Å; less sure, for a rearranged joined cell)"], "bonding": "shortest distance across 2.55 Å (Sr–N, the film's atom first); contacts within 1.17 times their covalent radii and 0.7 Å of both atoms' shortest: Sr–N 1.8 per nm² at 2.55–2.57 Å, Br–Cd 2.7 per nm² at 2.78–3.08 Å, Sr–C 0.9 per nm² at 3.12 Å", "structure": {"cell_A": [[7.066, 0.0, 0.0], [0.0, 15.818, 0.0], [0.0, 0.0, 60.48]], "symbols": "N Cd C N N Cd C N N Cd C N N Cd C N N Cd C N N Cd C N N Cd C N N Cd C N N Cd C N N Cd C N N Cd C N N Cd C N N Cd C N N Cd C N N Cd C N N Cd C N N Cd C N N Cd C N N Cd C N N Cd C N N Cd C N N Cd C N N Cd C N N Cd C N N Cd C N N Cd C N N Cd C N N Cd C N N Cd C N N Cd C N N Cd C N N Cd C N N Cd C N N Cd C N N Cd C N N Cd C N N Cd C N N Cd C N N Cd C N N Cd C N N Cd C N N Cd C N Sr Br Br Sr Br Br Br Br Sr Sr Br Br Br Br Sr Sr Br Br Br Br Sr Sr Br Br Br Br Sr Sr Br Br Br Br Sr Sr Br Br Br Br Sr Sr Br Br Br Br Sr Sr Br Br Br Br Sr Sr Br Br Br Br Sr Sr Br Br Br Br Sr Sr Br Br Br Br Sr Sr Br Br Br Br Sr Sr Br Br Br Br Sr Sr Br Br Br Br Sr Br Br Sr", "substrate_atoms": 168, "positions_from_the_learned_potential_A": [[1.77, 1.88, 7.74], [0.0, 3.27, 8.14], [1.77, 0.7, 8.05], [1.77, 4.78, 8.39], [3.53, 3.13, 10.49], [1.77, 4.62, 10.83], [7.07, 1.98, 10.9], [0.0, 0.82, 11.3], [1.77, 4.31, 13.19], [0.0, 0.54, 13.66], [1.77, 3.17, 13.66], [1.77, 2.04, 14.14], [3.53, 0.22, 16.01], [1.77, 1.72, 16.48], [0.0, 4.36, 16.48], [0.0, 3.22, 16.96], [1.77, 1.4, 18.83], [0.0, 2.91, 19.31], [1.77, 0.27, 19.31], [1.77, 4.41, 19.78], [3.53, 2.6, 21.69], [1.76, 4.08, 22.14], [0.01, 1.47, 22.08], [0.02, 0.32, 22.5], [1.76, 3.88, 24.57], [0.04, 0.17, 24.85], [1.78, 2.7, 24.97], [1.8, 1.55, 25.34], [1.77, 7.15, 7.74], [0.0, 8.54, 8.14], [1.77, 5.98, 8.05], [1.77, 10.06, 8.39], [3.53, 8.4, 10.49], [1.77, 9.89, 10.83], [7.07, 7.25, 10.9], [0.0, 6.09, 11.3], [1.77, 9.58, 13.19], [0.0, 5.81, 13.66], [1.77, 8.45, 13.66], [1.77, 7.31, 14.14], [3.53, 5.49, 16.01], [1.77, 6.99, 16.48], [0.0, 9.63, 16.48], [0.0, 8.5, 16.96], [1.77, 6.68, 18.83], [0.0, 8.18, 19.31], [1.77, 5.54, 19.31], [1.77, 9.68, 19.78], [3.53, 7.88, 21.63], [1.75, 9.37, 22.11], [7.06, 6.73, 22.07], [7.05, 5.59, 22.52], [1.75, 9.09, 24.43], [7.06, 5.38, 24.86], [1.75, 7.93, 24.86], [1.75, 6.79, 25.29], [1.77, 12.42, 7.74], [0.0, 13.82, 8.14], [1.77, 11.25, 8.05], [1.77, 15.33, 8.39], [3.53, 13.68, 10.49], [1.77, 15.17, 10.83], [7.07, 12.52, 10.9], [0.0, 11.37, 11.3], [1.77, 14.85, 13.19], [0.0, 11.08, 13.66], [1.77, 13.72, 13.66], [1.77, 12.59, 14.14], [3.53, 10.76, 16.01], [1.77, 12.27, 16.48], [0.0, 14.9, 16.48], [0.0, 13.77, 16.96], [1.77, 11.95, 18.83], [0.0, 13.45, 19.31], [1.77, 10.81, 19.31], [1.77, 14.95, 19.78], [3.54, 13.17, 21.66], [1.79, 14.65, 22.17], [7.06, 12.02, 22.1], [7.04, 10.87, 22.52], [1.79, 14.48, 24.6], [0.02, 10.63, 24.86], [1.77, 13.28, 24.91], [1.75, 12.1, 25.19], [5.3, 1.88, 7.74], [3.54, 3.27, 8.14], [5.3, 0.7, 8.05], [5.3, 4.78, 8.39], [7.06, 3.13, 10.49], [5.3, 4.62, 10.83], [3.53, 1.98, 10.9], [3.53, 0.82, 11.3], [5.3, 4.31, 13.19], [3.53, 0.54, 13.66], [5.3, 3.17, 13.66], [5.3, 2.04, 14.14], [7.07, 0.22, 16.01], [5.3, 1.72, 16.48], [3.53, 4.36, 16.48], [3.53, 3.22, 16.96], [5.3, 1.4, 18.83], [3.53, 2.91, 19.31], [5.3, 0.27, 19.31], [5.3, 4.41, 19.78], [7.06, 2.62, 21.66], [5.29, 4.08, 22.14], [3.55, 1.46, 22.14], [3.56, 0.32, 22.6], [5.29, 3.92, 24.6], [3.57, 0.11, 25.06], [5.32, 2.72, 24.95], [5.35, 1.55, 25.26], [5.3, 7.15, 7.74], [3.54, 8.54, 8.14], [5.3, 5.98, 8.05], [5.3, 10.06, 8.39], [7.06, 8.4, 10.49], [5.3, 9.89, 10.83], [3.53, 7.25, 10.9], [3.53, 6.09, 11.3], [5.3, 9.58, 13.19], [3.53, 5.81, 13.66], [5.3, 8.45, 13.66], [5.3, 7.31, 14.14], [7.07, 5.49, 16.01], [5.3, 6.99, 16.48], [3.53, 9.63, 16.48], [3.53, 8.5, 16.96], [5.3, 6.68, 18.83], [3.53, 8.18, 19.31], [5.3, 5.54, 19.31], [5.3, 9.68, 19.78], [7.06, 7.87, 21.63], [5.3, 9.37, 22.09], [3.53, 6.73, 22.06], [3.53, 5.59, 22.5], [5.27, 9.09, 24.42], [3.49, 5.37, 24.82], [5.26, 7.96, 24.9], [5.25, 6.84, 25.41], [5.3, 12.42, 7.74], [3.54, 13.82, 8.14], [5.3, 11.25, 8.05], [5.3, 15.33, 8.39], [7.06, 13.68, 10.49], [5.3, 15.17, 10.83], [3.53, 12.52, 10.9], [3.53, 11.37, 11.3], [5.3, 14.85, 13.19], [3.53, 11.08, 13.66], [5.3, 13.72, 13.66], [5.3, 12.59, 14.14], [7.07, 10.76, 16.01], [5.3, 12.27, 16.48], [3.53, 14.9, 16.48], [3.53, 13.77, 16.96], [5.3, 11.95, 18.83], [3.53, 13.45, 19.31], [5.3, 10.81, 19.31], [5.3, 14.95, 19.78], [0.02, 13.17, 21.67], [5.3, 14.65, 22.14], [3.54, 12.02, 22.08], [3.54, 10.87, 22.5], [5.36, 14.39, 24.54], [3.49, 10.65, 24.83], [5.34, 13.25, 24.97], [5.3, 12.1, 25.44], [1.36, 11.94, 52.02], [3.01, 9.45, 52.72], [6.52, 9.78, 52.74], [1.14, 7.28, 51.85], [0.75, 14.78, 51.09], [5.41, 6.76, 51.02], [4.0, 12.59, 50.85], [2.23, 4.55, 51.04], [4.83, 9.73, 50.09], [1.34, 1.82, 49.79], [3.88, 0.27, 49.31], [2.32, 8.04, 49.23], [0.39, 11.28, 49.26], [5.86, 3.28, 49.24], [2.26, 13.69, 48.39], [4.14, 5.62, 48.43], [5.79, 8.08, 47.47], [0.45, 0.13, 47.34], [2.35, 3.36, 47.32], [3.87, 11.21, 47.38], [1.35, 9.55, 46.74], [4.89, 1.65, 46.74], [2.36, 6.64, 45.87], [3.87, 14.55, 45.87], [5.74, 4.74, 45.8], [0.5, 12.65, 45.8], [1.37, 4.2, 44.28], [4.87, 12.11, 44.28], [3.09, 9.64, 44.16], [3.15, 1.73, 44.16], [6.66, 9.64, 44.16], [6.65, 1.73, 44.15], [4.87, 7.17, 44.03], [1.37, 15.08, 44.03], [0.5, 6.63, 42.51], [5.74, 14.54, 42.52], [3.87, 4.73, 42.44], [2.36, 12.64, 42.44], [4.89, 1.82, 41.57], [1.35, 9.73, 41.57], [3.89, 8.05, 40.97], [2.34, 0.14, 40.97], [0.46, 3.29, 40.94], [5.77, 11.2, 40.95], [2.13, 5.69, 39.98], [4.1, 13.6, 39.97], [5.77, 0.18, 39.01], [0.47, 8.09, 39.0], [2.35, 11.24, 38.98], [3.89, 3.33, 38.98], [1.35, 1.64, 38.38], [4.89, 9.56, 38.38], [2.36, 14.55, 37.51], [3.87, 6.64, 37.51], [5.74, 12.65, 37.44], [0.5, 4.74, 37.44], [1.37, 12.11, 35.92], [4.87, 4.2, 35.92], [3.09, 1.73, 35.79], [3.15, 9.64, 35.8], [6.66, 1.73, 35.79], [6.65, 9.64, 35.79], [4.87, 15.08, 35.67], [1.37, 7.17, 35.67], [0.5, 14.54, 34.15], [5.74, 6.64, 34.15], [3.87, 12.64, 34.08], [2.36, 4.73, 34.08], [4.93, 9.71, 33.26], [1.35, 1.83, 33.14], [3.89, 0.08, 32.47], [2.42, 8.06, 32.62], [0.51, 11.17, 32.61], [5.78, 3.3, 32.56], [2.02, 13.62, 31.64], [4.01, 5.59, 31.53], [5.9, 8.03, 30.76], [0.36, 0.16, 30.67], [2.39, 3.2, 30.58], [4.06, 11.42, 30.74], [1.53, 9.59, 30.02], [4.92, 1.67, 29.98], [2.32, 6.72, 29.16], [4.19, 15.16, 27.99], [5.59, 4.43, 28.77], [0.97, 12.59, 29.0], [5.22, 12.25, 28.0], [3.38, 9.86, 27.51], [6.91, 9.55, 27.47], [5.0, 7.25, 27.92]], "relaxed_positions_A": [[1.77, 1.88, 7.74], [0.0, 3.27, 8.14], [1.77, 0.7, 8.05], [1.77, 4.78, 8.39], [3.53, 3.13, 10.49], [1.77, 4.62, 10.83], [7.07, 1.98, 10.9], [0.0, 0.82, 11.3], [1.77, 4.31, 13.19], [0.0, 0.54, 13.66], [1.77, 3.17, 13.66], [1.77, 2.04, 14.14], [3.53, 0.22, 16.01], [1.77, 1.72, 16.48], [0.0, 4.36, 16.48], [0.0, 3.22, 16.96], [1.77, 1.4, 18.83], [0.0, 2.91, 19.31], [1.77, 0.27, 19.31], [1.77, 4.41, 19.78], [3.53, 2.6, 21.68], [1.76, 4.08, 22.14], [0.0, 1.47, 22.09], [0.02, 0.32, 22.52], [1.76, 3.87, 24.54], [0.05, 0.16, 24.86], [1.78, 2.69, 24.96], [1.8, 1.54, 25.35], [1.77, 7.15, 7.74], [0.0, 8.54, 8.14], [1.77, 5.98, 8.05], [1.77, 10.06, 8.39], [3.53, 8.4, 10.49], [1.77, 9.89, 10.83], [7.07, 7.25, 10.9], [0.0, 6.09, 11.3], [1.77, 9.58, 13.19], [0.0, 5.81, 13.66], [1.77, 8.45, 13.66], [1.77, 7.31, 14.14], [3.53, 5.49, 16.01], [1.77, 6.99, 16.48], [0.0, 9.63, 16.48], [0.0, 8.5, 16.96], [1.77, 6.68, 18.83], [0.0, 8.18, 19.31], [1.77, 5.54, 19.31], [1.77, 9.68, 19.78], [3.53, 7.87, 21.62], [1.75, 9.37, 22.11], [7.05, 6.73, 22.09], [7.05, 5.59, 22.55], [1.75, 9.07, 24.41], [7.07, 5.37, 24.87], [1.75, 7.92, 24.85], [1.76, 6.78, 25.29], [1.77, 12.42, 7.74], [0.0, 13.82, 8.14], [1.77, 11.25, 8.05], [1.77, 15.33, 8.39], [3.53, 13.68, 10.49], [1.77, 15.17, 10.83], [7.07, 12.52, 10.9], [0.0, 11.37, 11.3], [1.77, 14.85, 13.19], [0.0, 11.08, 13.66], [1.77, 13.72, 13.66], [1.77, 12.59, 14.14], [3.53, 10.76, 16.01], [1.77, 12.27, 16.48], [0.0, 14.9, 16.48], [0.0, 13.77, 16.96], [1.77, 11.95, 18.83], [0.0, 13.45, 19.31], [1.77, 10.81, 19.31], [1.77, 14.95, 19.78], [3.54, 13.17, 21.66], [1.8, 14.66, 22.16], [7.06, 12.02, 22.11], [7.04, 10.88, 22.54], [1.79, 14.48, 24.59], [0.02, 10.62, 24.87], [1.76, 13.27, 24.89], [1.75, 12.09, 25.16], [5.3, 1.88, 7.74], [3.54, 3.27, 8.14], [5.3, 0.7, 8.05], [5.3, 4.78, 8.39], [7.06, 3.13, 10.49], [5.3, 4.62, 10.83], [3.53, 1.98, 10.9], [3.53, 0.82, 11.3], [5.3, 4.31, 13.19], [3.53, 0.54, 13.66], [5.3, 3.17, 13.66], [5.3, 2.04, 14.14], [7.07, 0.22, 16.01], [5.3, 1.72, 16.48], [3.53, 4.36, 16.48], [3.53, 3.22, 16.96], [5.3, 1.4, 18.83], [3.53, 2.91, 19.31], [5.3, 0.27, 19.31], [5.3, 4.41, 19.78], [7.06, 2.62, 21.66], [5.29, 4.09, 22.14], [3.55, 1.46, 22.15], [3.56, 0.33, 22.61], [5.3, 3.91, 24.59], [3.57, 0.11, 25.05], [5.33, 2.72, 24.94], [5.36, 1.55, 25.27], [5.3, 7.15, 7.74], [3.54, 8.54, 8.14], [5.3, 5.98, 8.05], [5.3, 10.06, 8.39], [7.06, 8.4, 10.49], [5.3, 9.89, 10.83], [3.53, 7.25, 10.9], [3.53, 6.09, 11.3], [5.3, 9.58, 13.19], [3.53, 5.81, 13.66], [5.3, 8.45, 13.66], [5.3, 7.31, 14.14], [7.07, 5.49, 16.01], [5.3, 6.99, 16.48], [3.53, 9.63, 16.48], [3.53, 8.5, 16.96], [5.3, 6.68, 18.83], [3.53, 8.18, 19.31], [5.3, 5.54, 19.31], [5.3, 9.68, 19.78], [7.06, 7.87, 21.62], [5.3, 9.37, 22.08], [3.53, 6.73, 22.07], [3.53, 5.59, 22.53], [5.27, 9.08, 24.4], [3.5, 5.36, 24.83], [5.26, 7.95, 24.89], [5.26, 6.84, 25.42], [5.3, 12.42, 7.74], [3.54, 13.82, 8.14], [5.3, 11.25, 8.05], [5.3, 15.33, 8.39], [7.06, 13.68, 10.49], [5.3, 15.17, 10.83], [3.53, 12.52, 10.9], [3.53, 11.37, 11.3], [5.3, 14.85, 13.19], [3.53, 11.08, 13.66], [5.3, 13.72, 13.66], [5.3, 12.59, 14.14], [7.07, 10.76, 16.01], [5.3, 12.27, 16.48], [3.53, 14.9, 16.48], [3.53, 13.77, 16.96], [5.3, 11.95, 18.83], [3.53, 13.45, 19.31], [5.3, 10.81, 19.31], [5.3, 14.95, 19.78], [0.02, 13.17, 21.67], [5.31, 14.66, 22.14], [3.54, 12.02, 22.1], [3.54, 10.87, 22.53], [5.36, 14.39, 24.52], [3.49, 10.64, 24.84], [5.34, 13.24, 24.96], [5.3, 12.11, 25.44], [1.35, 11.95, 52.01], [3.01, 9.45, 52.71], [6.52, 9.79, 52.73], [1.14, 7.29, 51.84], [0.74, 14.78, 51.08], [5.41, 6.76, 51.01], [4.0, 12.59, 50.84], [2.22, 4.56, 51.02], [4.83, 9.73, 50.08], [1.34, 1.82, 49.78], [3.87, 0.27, 49.3], [2.32, 8.04, 49.22], [0.39, 11.28, 49.24], [5.85, 3.28, 49.23], [2.26, 13.69, 48.38], [4.13, 5.62, 48.41], [5.79, 8.08, 47.46], [0.45, 0.13, 47.33], [2.34, 3.36, 47.31], [3.87, 11.22, 47.37], [1.35, 9.55, 46.73], [4.89, 1.65, 46.73], [2.36, 6.64, 45.86], [3.87, 14.55, 45.86], [5.74, 4.74, 45.78], [0.49, 12.65, 45.78], [1.37, 4.2, 44.27], [4.86, 12.11, 44.26], [3.09, 9.64, 44.14], [3.14, 1.73, 44.14], [6.65, 9.64, 44.14], [6.64, 1.74, 44.14], [4.87, 7.18, 44.02], [1.36, 15.08, 44.02], [0.5, 6.63, 42.5], [5.73, 14.55, 42.5], [3.87, 4.73, 42.42], [2.36, 12.64, 42.42], [4.88, 1.82, 41.55], [1.35, 9.73, 41.55], [3.89, 8.05, 40.96], [2.34, 0.14, 40.96], [0.46, 3.29, 40.93], [5.77, 11.2, 40.93], [2.13, 5.69, 39.96], [4.1, 13.6, 39.96], [5.77, 0.18, 38.99], [0.47, 8.09, 38.99], [2.34, 11.24, 38.96], [3.89, 3.33, 38.96], [1.35, 1.65, 38.37], [4.89, 9.56, 38.37], [2.36, 14.55, 37.5], [3.87, 6.64, 37.5], [5.74, 12.65, 37.42], [0.49, 4.75, 37.42], [1.37, 12.11, 35.9], [4.86, 4.2, 35.9], [3.09, 1.73, 35.78], [3.14, 9.64, 35.78], [6.65, 1.74, 35.78], [6.64, 9.65, 35.78], [4.87, 15.08, 35.66], [1.36, 7.18, 35.66], [0.5, 14.54, 34.14], [5.73, 6.64, 34.14], [3.87, 12.64, 34.06], [2.36, 4.73, 34.06], [4.93, 9.71, 33.26], [1.36, 1.83, 33.14], [3.88, 0.08, 32.46], [2.41, 8.06, 32.61], [0.51, 11.17, 32.58], [5.78, 3.29, 32.55], [2.02, 13.62, 31.63], [4.01, 5.59, 31.54], [5.89, 8.03, 30.75], [0.36, 0.16, 30.66], [2.38, 3.2, 30.58], [4.06, 11.41, 30.74], [1.53, 9.59, 30.03], [4.91, 1.67, 29.96], [2.31, 6.71, 29.16], [4.18, 15.15, 27.97], [5.58, 4.42, 28.74], [0.99, 12.59, 28.97], [5.22, 12.23, 28.01], [3.37, 9.84, 27.5], [6.91, 9.54, 27.47], [4.99, 7.25, 27.92]], "largest_force_eV_per_A": 0.034}, "notes_on_the_results": {"warnings": ["SrBr₂'s bare levels, and so the dipole, are those of its partly filled plane, and may be far from a real surface's. So may the line-up, where the crystals hardly bond.", "The joined cell has rearranged, moving an atom of Br in SrBr₂ by 1.3 Å, and another search could end elsewhere."]}, "run_times": ["structure search with the learned potential PET-MAD and D3 (258 atoms): 1,269 s on 16 vCPUs (AMD EPYC).", "r²SCAN+rVV10 potentials and edges of a bulk crystal in our DFT code, 2 runs (4 to 30 atoms): 4 to 19 s each on 16 vCPUs (AMD EPYC, Intel Xeon).", "HSE06 band edges of a bulk crystal in our DFT code (4 atoms): 6 s on 16 vCPUs (AMD EPYC).", "HSE06 band edges of a bulk crystal in our DFT code (30 atoms): 23 s on 60 vCPUs (AMD EPYC).", "r²SCAN+rVV10 relaxation of a slab in our DFT code, 7 runs (90 to 258 atoms): 47 to 819 s each on 16 vCPUs (AMD EPYC, Intel Xeon).", "r²SCAN+rVV10 single point of a slab in our DFT code, 3 runs (258 atoms): 217 to 323 s each on 60 vCPUs (AMD EPYC, Intel Xeon).", "r²SCAN+rVV10 single point of a slab in our DFT code, 4 runs (90 to 168 atoms): 92 to 266 s each on 16 vCPUs (AMD EPYC, Intel Xeon)."]}